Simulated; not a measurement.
{"property": "local vibrational modes of a defect", "host": "monoclinic HfO₂", "formula": "HfO2", "defect": "an interstitial O paired with an interstitial O", "symbol": "O_i–O_i", "charge": "+2", "space_group_of_the_host": "P2_1/c", "series": ["Local modes of an interstitial O paired with another defect, in monoclinic HfO₂", "Local modes of O_i–O_i in monoclinic HfO₂, by charge", "Local modes of O_i–O_i(+2) across hosts"], "method": "Every value is calculated by DFT, and not measured, in the plane-wave PAW program VASP 6.6.1, and is in the meta-GGA r²SCAN unless it's under another method's name. The cell has 144 sites, on the lattice of r²SCAN in our DFT code, with one mean-value k-point, a cutoff of 500 eV and the PAW files Hf_sv_GW and O_GW_new. Its charge has a uniform background, and its forces no correction for that. Each run began with a rough one in PBEsol, from neutral atoms, whose mismatch in charge can set off a BRMIX warning there. The form and spin that it starts from were the lowest at this charge in HSE06, in a search of many sites, shapes and spins in our DFT code, on an earlier build, in which this charge is stable for some Fermi levels. That leaves out states whose carrier spreads into the host's bands. Such a search misses a lower form in about 4% of cases. r²SCAN relaxed that start, and moved each light atom (O#2 and O#1) by ±0.02 Å along three axes. The other force constants began as the perfect supercell's in r²SCAN, with guessed springs for new bonds. Those that a local mode needs were then calculated, by further moves along it, until at least 95% of it lay along calculated moves. That analysis is by our own code. To compare methods, r²SCAN, the screened hybrid HSE06 and the GGAs PBEsol and RPBE were each set to relax the defect in a cell of 96 sites with one k-point, and to move it there along the highest of those modes, up to three (only the highest of a degenerate set), allowing for a small change in their shape. All keep that one lattice. Each method's own would change its values. There is no dispersion term, spin–orbit coupling, temperature or zero-point expansion of the lattice.", "lab_check": "For modes of heavier atoms, r²SCAN passed a check against 45 measured lines in semiconductors, with none in an oxide. It found no mode for one. Its harmonic values of the rest were 2.0% off on average and 9% at worst, and its changes between defects in one host were 8% off, with the right sign in 269 of the 270 that were over 3%. HSE06 was about 2% off, and PBEsol and RPBE 3 to 4% too low. Over both H and heavier atoms, 45 isotope shifts were 4.6% off. Most of the measured lines were read in abstracts, reviews and tables, and no mode in a gap of the host's bands was among them.", "known_error": "Most defects' modes in such crystals differ by under 3% between this cell and a smaller one. But among those for which the smaller was given up, as here, they differed by up to 15%, and no cell larger than this one was tried. Harder PAW files at 950 eV changed 115 defects' modes by 0.5% on average and 7% at most. Moving every atom changed three defects' by at most 0.2%. A mode near a band's edge can count as local in one cell and not in another, and one can be missed if it's weakly localised, above all in a gap, or if it lies mostly on a displaced neighbour. Under 1,000 cm⁻¹ HSE06's values, which come from its forces, are now and then rough. ", "definitions": "A local mode here lies outside the perfect crystal's phonon bands (over 1% above their top, or in a gap and 2.5% clear of them), and has at least 30% of its kinetic energy on the light atoms and their neighbours. The defect's other atoms may have modes of their own, which are given apart, and only where they were calculated and lie over 2% above the bands. The point group is that of the atoms within about 3 Å of the defect, to 0.05 Å. Modes that it makes degenerate are given as one, at their mean, since the cell's shape and its k-points can split them, and can lower the point group too. Wavenumbers are harmonic unless they're called anharmonic, and are for each element's commonest isotope. Whether a mode shows in infrared absorption or Raman scattering isn't calculated. A light atom's force constants and own wavenumbers are with every other atom held, along its three principal axes, and aren't lines of a spectrum. Its quartiles are those of the wavenumbers among which its kinetic energy along that axis is shared once all atoms move. Inside the host's bands these are rough, since they rest mostly on the perfect crystal's force constants, and are no sharp lines. A small v is a vacancy.", "notes": ["A smaller cell, of 96 sites, was tried first and given up. A light atom's bond came out 1.0% off the search's.", "PBEsol has no values, as by our test it relaxed to another structure, or put the unpaired electrons elsewhere.", "RPBE has no values, as by our test it relaxed to another structure, or put the unpaired electrons elsewhere."], "structure_in_r²SCAN": {"shape": "One O lies between the sites, with 1 O at 1.49 Å and 3 Hf at 2.16 to 2.86 Å. One O lies between the sites, with 2 O at 1.46 to 1.51 Å and 2 Hf at 2.28 to 2.55 Å. Those two atoms are 3.84 Å apart.", "point_group": "C1", "atoms_Å": {"O#1": "0.000 0.000 0.000", "O#2": "0.118 -2.246 -3.118", "O#3": "-0.208 -3.593 -2.656", "O#4": "-0.490 -0.661 1.239", "O#5": "0.211 -1.358 -1.907", "Hf#6": "0.992 -1.911 0.198", "Hf#7": "-1.996 0.828 0.672", "Hf#8": "-1.804 -2.173 -1.888", "Hf#9": "1.781 -1.807 -5.007", "Hf#10": "1.428 0.462 -2.438"}, "largest_force_left_eV/Å": 0.01}, "electrons_in_r²SCAN": {"net_spin_μB": 0, "least_gap_within_one_spin_at_the_k_point_eV": 3.02, "energies_of_other_net_spins_above_it_unrelaxed_with_96_sites_and_one_k_point_eV": {"2 μB": 3.33}}, "top_of_the_host's_phonon_bands_in_r²SCAN": "820 cm⁻¹, from the force constants of a perfect cell of 144 sites. Those lack the long-range field of the longest longitudinal optical waves, which may lie higher, or in a gap. Without that field a gap among the optical bands can also close, and a mode in it then isn't listed.", "local_modes": [{"r²SCAN_wavenumber_cm⁻¹": 890, "degeneracy": 1, "lies": "8% above the host's phonon bands", "motion": "It mainly stretches O#4–O#1.", "shares_of_its_kinetic_energy": {"O#1": 0.5, "O#4": 0.49}, "moves_for_a_longest_of_1": {"O#1": "0.36 0.44 -0.83", "O#4": "-0.34 -0.36 0.86", "O#5": "0.00 0.03 0.06"}, "changes_of_bonds_with_those_moves": {"O#1–O#4": 1.99, "O#1–Hf#6": 0.31, "O#1–Hf#7": 0.41, "O#1–Hf#10": -0.95}, "isotopes_in_r²SCAN": [{"change": "¹⁸O in place of ¹⁶O at O#2 and O#1", "wavenumber_cm⁻¹": 865, "shift_cm⁻¹": -24.8}, {"change": "¹⁸O in place of ¹⁶O at O#4", "wavenumber_cm⁻¹": 866, "shift_cm⁻¹": -24.3}], "by_method_with_96_sites_and_one_k_point_cm⁻¹": {"r²SCAN": 893, "HSE06": 980}, "methods'_range_as_%_of_their_mean": 9.3}], "light_atoms_in_r²SCAN": [{"atom": "O#2", "neighbours_Å": {"O#3": 1.46, "O#5": 1.505, "Hf#8": 2.283, "Hf#9": 2.555}, "principal_axes": [{"axis": "0.23 0.40 -0.89", "force_constant_eV/Å²": 22.9, "own_wavenumber_cm⁻¹": 624, "quartiles_cm⁻¹": [260, 670, 820]}, {"axis": "0.10 -0.91 -0.39", "force_constant_eV/Å²": 15.0, "own_wavenumber_cm⁻¹": 505, "quartiles_cm⁻¹": [400, 500, 610]}, {"axis": "0.97 0.00 0.25", "force_constant_eV/Å²": 7.67, "own_wavenumber_cm⁻¹": 361, "quartiles_cm⁻¹": [290, 310, 420]}]}, {"atom": "O#1", "neighbours_Å": {"O#4": 1.487, "Hf#6": 2.162, "Hf#7": 2.263, "Hf#10": 2.863}, "principal_axes": [{"axis": "0.35 0.44 -0.82", "force_constant_eV/Å²": 25.5, "own_wavenumber_cm⁻¹": 659, "quartiles_cm⁻¹": [230, 780, 890]}, {"axis": "0.61 -0.78 -0.16", "force_constant_eV/Å²": 10.5, "own_wavenumber_cm⁻¹": 423, "quartiles_cm⁻¹": [370, 410, 440]}, {"axis": "0.71 0.44 0.54", "force_constant_eV/Å²": 3.83, "own_wavenumber_cm⁻¹": 255, "quartiles_cm⁻¹": [200, 210, 250]}]}], "bonds_by_method_with_96_sites_and_one_k_point_Å": {"mean from O#2 to O#3 and O#5": {"r²SCAN": 1.482, "HSE06": 1.428}, "O#1–O#4": {"r²SCAN": 1.488, "HSE06": 1.457}}, "host_crystal": {"primitive_cell_Å": ["5.1136 0.0000 -0.0068", "0.0000 5.1816 0.0000", "-0.8647 0.0000 5.2237"], "supercell_matrices": {"144 sites": [[-1, 2, -1], [1, 2, 1], [2, -1, -1]], "96 sites": [[0, 0, -2], [2, 0, 1], [-1, -2, 0]]}}, "run_times": ["r²SCAN relaxation, force constants and local modes, in VASP, in the small cell (98 atoms): 2,098 s on 32 vCPUs (AMD EPYC).", "r²SCAN relaxation, force constants and local modes, in VASP, in the main cell (146 atoms): 8,953 s on 32 vCPUs (AMD EPYC).", "r²SCAN relaxation and displacements, in VASP, in the small cell (98 atoms): 1,622 s on 16 vCPUs (AMD EPYC).", "HSE06 relaxation and displacements, in VASP, in the small cell (98 atoms): 4,741 s on 32 vCPUs (AMD EPYC).", "PBEsol relaxation and displacements, in VASP, in the small cell (98 atoms): 1,292 s on 16 vCPUs (AMD EPYC).", "RPBE relaxation and displacements, in VASP, in the small cell (98 atoms): 1,221 s on 16 vCPUs (AMD EPYC).", "r²SCAN single point at another spin, in VASP, in the small cell (98 atoms): 302 s on 32 vCPUs (Intel Xeon)."]}